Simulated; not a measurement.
{"reaction": "W((CH3)3CN)2(N(CH3)2)2 + CH3OH → W((CH3)3CN)2(N(CH3)2)(CH3O) + HN(CH3)2", "what": "Protolysis in the gas: the CH3O of CH3OH takes the place of N(CH3)2 on W, and that leaves with its H.", "abbreviations": {"(CH3)3CN": "tert-butylimido, bound by N"}, "about": "One reaction of two uncharged molecules in the gas. The first is a precursor for atomic layer or chemical vapour deposition, a fragment of one or the product of its earlier exchanges, and the other a co-reactant, etchant, by-product or radical that it may meet. Such reactions run where doses overlap, and are only analogues of those on a surface. The reaction was listed by rule, so the same pair may react faster in another way, and its molecules may never have been made. Each is taken as a monomer, though some, such as BH3 and many of Al's, dimerise. Formulas show which atoms are joined, and no multiple bonds.", "method": {"program": "PySCF 2.15.1, in Gaussian basis sets with density fitting. Elements beyond Kr have scalar-relativistic core potentials, and lighter ones no relativity.", "search": "The learned potential OrbMol-v2 searched each molecule's shapes, conformers and spins. It sought the path from random guesses with the bonds half made, and by drawing the free molecules together, and followed each saddle down on both sides. Isomers of one complex are taken to interconvert freely.", "structures": "The lowest few forms of each molecule and the lowest path's saddles were relaxed in ωB97X-D3(BJ), in def2-TZVP with def2-SVP on C and H. So were that path's intermediates, and the reactants' complex and the deepest one where the potential binds them by over 34 kJ/mol, in one whole spin. That functional also gave the harmonic vibrations (by finite differences), the dipoles, the Mayer bond orders and the Hirshfeld charges, whose free atoms are spherical, spin-restricted Hartree–Fock ones.", "energies": "Single points on those structures in def2-TZVPD, with no counterpoise correction. ωB97M-V is the main method, and each molecule has the spin that is lowest in it. Open shells are unrestricted, and so is a singlet saddle, pair's complex or molecule with a partly filled d shell, where ωB97X-D3(BJ) finds that lower. Those states were tested for stability only in that functional, from which the others start. The d⁰ molecules of Cr, Ru and Os were tested too, unless a doubt says otherwise, but are taken as open shells only where all four functionals prefer that by 8 kJ/mol or more, since exact exchange favours it. Other singlet molecules are restricted and untested. r²SCAN has no exact exchange, and usually puts barriers too low. Spin–orbit coupling is left out, but for the levels of free O, OH and halogen atoms, which are from separate first-order PBE0 runs in our DFT code.", "thermal_terms": "Ideal gases at 1 bar, of rigid rotors with unscaled harmonic vibrations, each in one conformer. The entropy of modes under about 100 cm⁻¹ is damped by Grimme's formula. All the methods share these terms.", "rates": "Transition-state theory from the free reactants over each saddle, with Eckart's tunnelling. That is in series with their meeting, as hard spheres 5 Å across, and with the products' parting, by detailed balance with such a meeting (or for a single product, with its falling apart at kT/h). They're forward rates, in the limit of high pressure, with any complex in a steady state. An error of 10 kJ/mol changes one eightfold at 300 °C. The shared entropies' error can be tenfold too, and isn't in the spread."}, "known_errors": ["Against measurements on small molecules, ωB97M-V missed three of our five marks. Its reaction enthalpies are off by 7 kJ/mol on average (8%) in 27 cases with no transition metal, which passed, and by 20 (24%) in 14 with one, which missed. Its 16 rates of abstraction are off threefold on average, which passed. Its 12 other rates are off twentyfold, and their changes between like cases by 106%, which missed. The worst are its only two of transition metals: Ti(NMe2)4 with NH3 is ten million times too slow, for no known reason, and Fe(CO)4 with H2, which changes spin, 20,000 times too fast. Its 20 activation energies are off by 7 kJ/mol (42%), which missed. In that order CCSD(T), which lacks that Ti case, is off by 6%, 16%, elevenfold, eightfold and 21%. Four more cases have no calculated rate. Nearly all the rates are of silanes and germanes, and none is of Mo, W, Ru, Rh or Ir, nor of an exchange between centres, a silylation, an addition to an oxo or a transfer of O.", "In 47 random cases with a rate, most of them small, a separate search from other random starts gave one over ten times higher in 1 (2%), by 300,000 times, and over ten times lower in 2.", "DFT refines only the potential's lowest saddle for a stage, unless that fails. "], "molecules": {"W((CH3)3CN)2(N(CH3)2)2": {"spin": "singlet", "reacting_bonds": ["W–N 1.97 Å, order 1.06"], "charges_e": ["W +0.65"], "dipole_D": 0.29, "symmetry_number": 2}, "CH3OH": {"spin": "singlet", "reacting_bonds": ["H–O 0.96 Å, order 0.98"], "dipole_D": 1.78, "symmetry_number": 1}, "W((CH3)3CN)2(N(CH3)2)(CH3O)": {"spin": "singlet", "reacting_bonds": ["W–O 1.91 Å, order 0.99"], "charges_e": ["W +0.68"], "dipole_D": 1.56, "symmetry_number": 1}, "HN(CH3)2": {"spin": "singlet", "reacting_bonds": ["H–N 1.01 Å, order 0.98"], "dipole_D": 1.07, "symmetry_number": 1}}, "reaction_enthalpy_at_298_K_kJ_mol": {"ωB97M-V": -25.9, "PW6B95-D3(BJ)": -26.0, "PBE0-D3(BJ)": -22.9, "r²SCAN-D4": -29.2, "range": "6.3 kJ/mol, 24% of their mean size", "signs": "agree"}, "of_which_zero_point_kJ_mol": 3.1, "reaction_entropy_at_298_K_J_mol_K": 10.7, "ωB97M-V_reaction_free_energy_at_1_bar_kJ_mol": {"100 °C": -29.9, "200 °C": -30.8, "300 °C": -31.8, "400 °C": -32.7}, "paths": [{"whole_spin": "singlet", "tries": 224, "path": "The lowest found. A lower one may exist.", "stages": [{"saddle_between": "the reactants' complex and the products' complex, by descents on the potential, whose saddle is like this one", "imaginary_mode_cm-1": "494i", "enthalpy_over_the_free_reactants_at_298_K_kJ_mol": {"ωB97M-V": 1.8, "PW6B95-D3(BJ)": 6.5, "PBE0-D3(BJ)": 1.8, "r²SCAN-D4": -4.2, "range": "10.7 kJ/mol, of values near zero", "signs": "differ"}, "of_which_zero_point_kJ_mol": -0.2, "entropy_at_298_K_J_mol_K": -192.2, "parting": ["W–N 2.16 Å, order 0.67", "H–O 1.11 Å, order 0.64"], "forming": ["W–O 2.30 Å, order 0.37", "H–N 1.40 Å, order 0.33"], "charge_on_the_first_reactants_atoms_e": 0.01, "structure_Å": "W 0.00 0.00 0.00; C -0.64 3.54 -1.42; H -0.18 3.16 -2.34; H 0.15 3.70 -0.67; H -1.12 4.51 -1.64; C -1.68 2.53 -0.89; C -2.33 3.06 0.40; H -2.87 4.00 0.21; H -3.04 2.32 0.79; H -1.56 3.24 1.16; C -2.75 2.28 -1.96; H -3.49 1.55 -1.60; H -2.29 1.87 -2.88; H -3.28 3.21 -2.22; N -1.01 1.29 -0.60; C 2.79 0.87 2.89; H 3.54 0.87 2.08; H 3.17 1.49 3.72; H 2.67 -0.16 3.24; C 1.45 1.43 2.38; C 0.40 1.40 3.50; H -0.57 1.76 3.12; H 0.71 2.04 4.34; H 0.27 0.37 3.87; C 1.64 2.86 1.85; H 0.68 3.26 1.50; H 2.02 3.52 2.64; H 2.34 2.87 1.01; N 1.00 0.57 1.32; C -1.06 -2.09 1.86; H -1.30 -1.66 2.86; H 0.02 -2.31 1.85; H -1.60 -3.04 1.76; N -1.41 -1.16 0.80; C -2.83 -0.88 0.80; H -3.10 -0.23 -0.05; H -3.42 -1.81 0.72; H -3.15 -0.37 1.73; C 0.67 -0.05 -2.96; H 0.29 0.96 -3.21; H 1.34 -0.38 -3.78; H -0.20 -0.73 -2.95; N 1.35 -0.08 -1.68; C 2.50 0.82 -1.66; H 3.19 0.59 -2.49; H 3.05 0.70 -0.71; H 2.20 1.88 -1.75; C 0.33 -3.20 -0.93; H 0.82 -4.11 -0.55; H 0.37 -3.22 -2.03; H -0.73 -3.21 -0.62; O 0.97 -2.05 -0.41; H 1.43 -1.38 -1.16"}], "lowest_complexes_found": [{"what": "the products' complex", "enthalpy_over_the_free_reactants_at_298_K_kJ_mol": {"ωB97M-V": -73.9, "PW6B95-D3(BJ)": -71.4, "PBE0-D3(BJ)": -66.6, "r²SCAN-D4": -73.6, "range": "7.3 kJ/mol, 10% of their mean size", "signs": "agree"}, "entropy_at_298_K_J_mol_K": -187.3, "parting": ["W–N 2.45 Å, order 0.29", "H–O 3.53 Å, order 0.00"], "forming": ["W–O 1.96 Å, order 0.89", "H–N 1.01 Å, order 0.95"], "charge_on_the_first_reactants_atoms_e": 0.09}, {"what": "the reactants' complex", "enthalpy_over_the_free_reactants_at_298_K_kJ_mol": {"ωB97M-V": -27.7, "PW6B95-D3(BJ)": -26.0, "PBE0-D3(BJ)": -27.3, "r²SCAN-D4": -28.1, "range": "2.1 kJ/mol, 8% of their mean size", "signs": "agree"}, "entropy_at_298_K_J_mol_K": -159.3, "parting": ["W–N 1.98 Å, order 0.95", "H–O 0.97 Å, order 0.92"], "forming": ["W–O 3.81 Å, order 0.04", "H–N 2.04 Å, order 0.04"], "charge_on_the_first_reactants_atoms_e": 0.05}]}], "rates": {"°C": [100, 200, 300, 400], "log10_rate_constant_cm3_per_molecule_and_s": {"ωB97M-V": [-16.6, -16.4, -16.2, -16.0], "PW6B95-D3(BJ)": [-17.3, -16.9, -16.6, -16.4], "PBE0-D3(BJ)": [-16.6, -16.4, -16.2, -16.0], "r²SCAN-D4": [-15.9, -15.9, -15.7, -15.6], "range": [1.4, 1.0, 0.9, 0.8]}, "ωB97M-V_log10_chance_per_collision": [-7.2, -7.1, -6.9, -6.8], "ωB97M-V_limited_at_300_°C_by": "a saddle", "ωB97M-V_tunnelling_factor_at_the_highest_saddle": [1.2, 1.1, 1.1, 1.1]}, "run_times": ["search over shapes, conformers and spins, with the learned potential OrbMol-v2, 2 runs (43 to 47 atoms): 446 to 465 s each on 16 vCPUs (AMD EPYC).", "ωB97X-D3(BJ) relaxations and vibrations, and single points in four functionals, in PySCF, 2 runs (43 to 47 atoms): 6,760 to 10,201 s each on 32 vCPUs (AMD EPYC).", "search over shapes, conformers and spins, with the learned potential OrbMol-v2, 2 runs (6 to 10 atoms): 12 to 25 s each on 4 vCPUs (AMD EPYC).", "ωB97X-D3(BJ) relaxations and vibrations, and single points in four functionals, in PySCF, 2 runs (6 to 10 atoms): 31 to 95 s each on 4 vCPUs (AMD EPYC).", "search for a reaction's path, with the learned potential OrbMol-v2 (53 atoms): 6,437 s on 16 vCPUs (AMD EPYC).", "ωB97X-D3(BJ) saddle search and vibrations, and single points in four functionals, in PySCF (53 atoms): 21,731 s on 32 vCPUs (AMD EPYC).", "ωB97X-D3(BJ) relaxation of a complex, its vibrations, and single points in four functionals, in PySCF, 2 runs (53 atoms): 26,840 to 29,914 s each on 32 vCPUs (AMD EPYC, Intel Xeon).", "search for a reaction's path, with the learned potential OrbMol-v2 (53 atoms): 2,140 s on 32 vCPUs (Intel Xeon)."]}